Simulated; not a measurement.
{"series": "Ordered monolayers: R = undecyl; bare monoclinic HfO₂(-111); 2.29 molecules per nm²", "what_changes": "the head", "about": "These values are gathered from the members' own records, and the series may have further members that aren't given here. A pair of members is compared in the methods that have both. The methods disagree on it if two put it in opposite orders, each by more than any stated margin, and it's otherwise too close to tell if one is within that margin. Signs are counted likewise. A percentage is null where the mean size is within the margin. Agreement between methods doesn't show that they're right.", "quantities": [{"quantity": "the energy of the equation, per molecule, in eV", "methods_and_checks": ["Plane-wave PAW DFT in VASP 6.6.1, at 0 K with no vibrations. rev-vdW-DF2 relaxed the structures, and r²SCAN+rVV10, optB88-vdW and BEEF-vdW are single points on those. These calculations missed our marks against measured monolayers, as their changes of work function are off by 69 to 87%, mostly too negative, and their energies are unchecked. A second, harder search of 55 random layers found a packing over 0.1 eV lower for 3 of them, by up to 0.3 eV (16%). It moved their changes of work function, which depend strongly on the packing, by about 0.14 eV (12%) on average, and by up to 1.6 eV."], "members": [{"member": "R–COOH → RCOO* + H*", "rev-vdW-DF2": -3.29, "r²SCAN+rVV10": -3.61, "optB88-vdW": -3.74, "BEEF-vdW": -2.78}, {"member": "R–PO(OH)₂ → RPO₃H* + H*", "note": "Protons moved as it relaxed. In each cell the molecules have given 2 to the face, where by the equation they give 1. The values are of the relaxed structure.", "rev-vdW-DF2": -4.33, "r²SCAN+rVV10": -4.77, "optB88-vdW": -4.75, "BEEF-vdW": -3.62}, {"member": "R–SH → RS* + H*", "rev-vdW-DF2": -2.39, "r²SCAN+rVV10": -2.66, "optB88-vdW": -2.77, "BEEF-vdW": -1.77}], "agreement": {"margin": 0.1, "all methods": {"on_each_member's_sign": {"agree": 3, "disagree": 0}, "on_each_pair's_order": {"agree": 3, "disagree": 0}}, "r²SCAN+rVV10 against rev-vdW-DF2": {"on_each_member's_sign": {"agree": 3, "disagree": 0}, "on_each_pair's_order": {"agree": 3, "disagree": 0}, "mean_difference": -0.343, "mean_absolute_difference_as_percent_of_the_mean_size": 10.3, "mean_absolute_difference_in_changes_between_members_as_percent_of_their_mean_size": 8.8}, "optB88-vdW against rev-vdW-DF2": {"on_each_member's_sign": {"agree": 3, "disagree": 0}, "on_each_pair's_order": {"agree": 3, "disagree": 0}, "mean_difference": -0.417, "mean_absolute_difference_as_percent_of_the_mean_size": 12.5, "mean_absolute_difference_in_changes_between_members_as_percent_of_their_mean_size": 3.6}, "BEEF-vdW against rev-vdW-DF2": {"on_each_member's_sign": {"agree": 3, "disagree": 0}, "on_each_pair's_order": {"agree": 3, "disagree": 0}, "mean_difference": 0.613, "mean_absolute_difference_as_percent_of_the_mean_size": 18.4, "mean_absolute_difference_in_changes_between_members_as_percent_of_their_mean_size": 10.3}}}, {"quantity": "the change of work function, in eV", "methods_and_checks": ["Plane-wave PAW DFT in VASP 6.6.1, at 0 K with no vibrations. rev-vdW-DF2 relaxed the structures, and r²SCAN+rVV10, optB88-vdW and BEEF-vdW are single points on those. These calculations missed our marks against measured monolayers, as their changes of work function are off by 69 to 87%, mostly too negative, and their energies are unchecked. A second, harder search of 55 random layers found a packing over 0.1 eV lower for 3 of them, by up to 0.3 eV (16%). It moved their changes of work function, which depend strongly on the packing, by about 0.14 eV (12%) on average, and by up to 1.6 eV."], "members": [{"member": "R–COOH → RCOO* + H*", "rev-vdW-DF2": -1.46, "r²SCAN+rVV10": -1.46, "optB88-vdW": -1.45, "BEEF-vdW": -1.38}, {"member": "R–PO(OH)₂ → RPO₃H* + H*", "note": "Protons moved as it relaxed. In each cell the molecules have given 2 to the face, where by the equation they give 1. The values are of the relaxed structure.", "rev-vdW-DF2": -1.36, "r²SCAN+rVV10": -1.32, "optB88-vdW": -1.35, "BEEF-vdW": -1.25}, {"member": "R–SH → RS* + H*", "rev-vdW-DF2": -0.8, "r²SCAN+rVV10": -0.77, "optB88-vdW": -0.8, "BEEF-vdW": -0.73}], "agreement": {"margin": 0.3, "all methods": {"on_each_member's_sign": {"agree": 3, "disagree": 0}, "on_each_pair's_order": {"agree": 2, "disagree": 0, "too_close_to_tell": 1}}, "r²SCAN+rVV10 against rev-vdW-DF2": {"on_each_member's_sign": {"agree": 3, "disagree": 0}, "on_each_pair's_order": {"agree": 2, "disagree": 0, "too_close_to_tell": 1}, "mean_difference": 0.0233, "mean_absolute_difference_as_percent_of_the_mean_size": 1.9, "mean_absolute_difference_in_changes_between_members_as_percent_of_their_mean_size": 6.1}, "optB88-vdW against rev-vdW-DF2": {"on_each_member's_sign": {"agree": 3, "disagree": 0}, "on_each_pair's_order": {"agree": 2, "disagree": 0, "too_close_to_tell": 1}, "mean_difference": 0.00667, "mean_absolute_difference_as_percent_of_the_mean_size": 0.6, "mean_absolute_difference_in_changes_between_members_as_percent_of_their_mean_size": 1.5}, "BEEF-vdW against rev-vdW-DF2": {"on_each_member's_sign": {"agree": 3, "disagree": 0}, "on_each_pair's_order": {"agree": 2, "disagree": 0, "too_close_to_tell": 1}, "mean_difference": 0.0867, "mean_absolute_difference_as_percent_of_the_mean_size": 7.2, "mean_absolute_difference_in_changes_between_members_as_percent_of_their_mean_size": 6.1}}}]}